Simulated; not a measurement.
{"formula": "CuGeIrS4", "space_group": "Imma", "property": "effective masses", "method": {"name": "r²SCAN without spin–orbit coupling or phonons, as the bare bands' conductivity masses, averaged over each edge's carriers at 300 K", "program": "The DFT code and BoltzTraP2 26.3.1"}, "notes": ["A carrier's mass is the harmonic mean over directions.", "The distance to the next band is the least at one k-point, among the states within 0.1 eV of the edge.", "Coordinates of k are in the reciprocal axes of the conventional cell.", "The remaining notes are on the crystal's structure and ground state.", "r²SCAN puts Cu's and Ag's filled d levels too high, so such a compound's gap is typically 0.6 to 1.1 eV too narrow, and can close."], "caution": "Some of these results are doubtful; see the notes after them.", "values": {"electron_mass_mₑ": 0.52, "electron_masses_by_direction_mₑ": {"along a": 0.45, "along c": 0.46, "along b": 0.73}, "electron_density_of_states_mass_mₑ": 0.5, "effective_density_of_conduction_states_at_300_K_per_cm3": 8.8e+18, "conduction_bottom_at": "Γ", "distance_to_the_next_conduction_band_eV": 0.28, "hole_mass_mₑ": 0.69, "hole_masses_by_direction_mₑ": {"along b": 0.31, "along c": 1.2, "along a": 2.9}, "hole_density_of_states_mass_mₑ": 1.5, "effective_density_of_valence_states_at_300_K_per_cm3": 4.5e+19, "valence_top_at": "near k = (0, 0, 0.29)", "distance_to_the_next_valence_band_eV": 0.13}, "structure": {"cell": {"a": 6.984, "b": 7.114, "c": 9.802}, "sites": [["Cu", "4e", 0, 0.25, 0.6214], ["Ge", "4c", 0.25, 0.25, 0.25], ["Ir", "4a", 0, 0, 0], ["S", "8h", 0, 0.0109, 0.2407], ["S", "8i", 0.2246, 0.25, 0.0076]], "relaxed_in": "r²SCAN", "starting_structure": "a guess, made by putting other elements into another crystal's structure, and relaxing or resizing it with learned potentials"}, "ground_state": {"method": "r²SCAN", "program": "dft", "energy_above_hull_meV_per_atom": 0, "magnetic_order": "none"}, "notes_on_the_results": {"notes": ["The gap of these bands, 0.76 eV, is well under HSE06's with spin–orbit coupling, 1.38, so their edges may be other states than the real ones, or have other shapes."], "on_the_method": {"known_error": "These bands' gap is far from HSE06's, which our tests don't cover, and a light band's mass can then be off by a factor of two or more."}}, "run_times": {"this_property": ["r²SCAN single point with band energies, 6 runs (14 atoms, 5×5×5 k-mesh): from 8 s (bands at 46 k-points) to 19 s (bands at 320 k-points) on 16 vCPUs (AMD EPYC), summing to 90 s.", "r²SCAN single point with band energies (14 atoms, 5×5×5 k-mesh, bands at 1 k-point): 16 s on 4 vCPUs (AMD EPYC).", "BoltzTraP2, band interpolation and Boltzmann transport (14 atoms, 7 bands, 766 irreducible k-points): 18 s on 4 vCPUs (AMD EPYC).", "Together these used 26 vCPU-minutes."]}}